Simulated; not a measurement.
{"series": "Ir clusters on α-cristobalite SiO₂(101) with 4.9 F per nm²", "what_changes": "the number of atoms", "about": "These values are gathered from the members' own records, and the series may have further members that aren't given here. A pair of members is compared in the methods that have both. The methods disagree on it if two put it in opposite orders, each by more than any stated margin, and it's otherwise too close to tell if one is within that margin. Signs are counted likewise. A percentage is null where the mean size is within the margin. Agreement between methods doesn't show that they're right.", "quantities": [{"quantity": "heaped less flat, for the whole cluster (positive if flat is lower), in eV", "methods_and_checks": ["Slab DFT in our DFT code, on the lowest flat and heaped clusters that a search with learned potentials and DFT found. Each semilocal method relaxed those, and any hybrid's or VASP's values are single points. A positive binding is a gain. One that breaks or much stretches a bond of the slab counts as reacted, and is used only where no other was found, or where most clusters react. A cluster is heaped if an atom sits on top of others, or stands over 1.2 Å above one and clearly further from the slab, so an upright one counts. Any other is called flat, and can be tilted, puckered or even three-dimensional. Either may be a saddle. This method missed our own marks against measurements. In r²SCAN+rVV10, dimers' binding on metals had a median error of 47% (0.09 eV; always guessing the measured median gives 34%), too strong in 6 of 14, with the right sign in 10 of 11 changes over 0.1 eV. Lone atoms' binding, nearly all on metals, had a median error of 26% (0.53 eV; always guessing the measured median gives 15%), too strong in 21 of 26, with the right sign in 48 of 62 changes over 0.1 eV. Whether the flat cluster of six is the lower gave the observed wetting in 50 of 59 pairs, and wrongly said 'wets' in 9 and 'does not wet' in 0, while guessing that metals alone are wetted gets 50. No nitride, silica or passivated face was among these. The search can miss a form's lowest cluster, and the slab, its mesh or a sheet's cell can be too small. A search of twice the effort from another seed, on 25 random pairs whose surface mostly stays intact, ended over 0.1 eV lower for 8 of 129 structures and as much higher for 1 (by at most 1.2 eV, or 11% of that one's binding against free atoms). It found 6 forms that the first hadn't, and missed 3. With a denser mesh (and a metal one layer thicker) or a wider sheet, the binding per atom of 12 clusters of four against free atoms moved by at most 0.09 eV (2%). Heaped less flat moved by at most 0.11 eV (10% of its mean size), but for one case whose new search missed the lowest heap, by 2.0 eV."], "members": [{"member": "2 atoms", "note": "A reacted structure lies 0.8 eV lower in r²SCAN+rVV10. Its own record lists doubts.", "r²SCAN+rVV10": 0.21, "PBEsol": 0.23, "rev-vdW-DF2": 0.05, "HSE06+D3(BJ)": 0.08}, {"member": "3 atoms", "note": "A reacted structure lies 0.9 eV lower in r²SCAN+rVV10. Its own record lists doubts.", "r²SCAN+rVV10": -1.09, "rev-vdW-DF2": -0.47}, {"member": "4 atoms", "note": "Its flat form's atoms differ in height by 0.9 Å, so that form isn't a level layer. A reacted structure lies 0.8 eV lower in r²SCAN+rVV10. Its own record lists doubts.", "r²SCAN+rVV10": -1.4, "PBEsol": -1.86, "rev-vdW-DF2": -1.47, "HSE06+D3(BJ)": -1.16}, {"member": "6 atoms", "note": "Its flat form's atoms differ in height by 1.4 Å, so that form isn't a level layer. Its own record lists doubts.", "r²SCAN+rVV10": -1.42, "rev-vdW-DF2": -0.87, "HSE06+D3(BJ)": -1.3}], "agreement": {"margin": 0.05, "all methods": {"on_each_member's_sign": {"agree": 3, "disagree": 0, "too_close_to_tell": 1}, "on_each_pair's_order": {"agree": 5, "disagree": 1}}, "rev-vdW-DF2 against r²SCAN+rVV10": {"on_each_member's_sign": {"agree": 3, "disagree": 0, "too_close_to_tell": 1}, "on_each_pair's_order": {"agree": 5, "disagree": 0, "too_close_to_tell": 1}, "mean_difference": 0.235, "mean_absolute_difference_as_percent_of_the_mean_size": 34.0, "mean_absolute_difference_in_changes_between_members_as_percent_of_their_mean_size": 56.9}, "HSE06+D3(BJ) against r²SCAN+rVV10": {"on_each_member's_sign": {"agree": 3, "disagree": 0}, "on_each_pair's_order": {"agree": 2, "disagree": 0, "too_close_to_tell": 1}, "mean_difference": 0.0767, "mean_absolute_difference_as_percent_of_the_mean_size": 16.2, "mean_absolute_difference_in_changes_between_members_as_percent_of_their_mean_size": 22.7}, "PBEsol against r²SCAN+rVV10": {"on_each_member's_sign": {"agree": 2, "disagree": 0}, "on_each_pair's_order": {"agree": 1, "disagree": 0}, "mean_difference": -0.22, "mean_absolute_difference_as_percent_of_the_mean_size": 29.8, "mean_absolute_difference_in_changes_between_members_as_percent_of_their_mean_size": 29.8}}}, {"quantity": "binding of the last atom, against a lone adatom, in eV", "methods_and_checks": ["Slab DFT in our DFT code, on the lowest flat and heaped clusters that a search with learned potentials and DFT found. Each semilocal method relaxed those, and any hybrid's or VASP's values are single points. A positive binding is a gain. One that breaks or much stretches a bond of the slab counts as reacted, and is used only where no other was found, or where most clusters react. A cluster is heaped if an atom sits on top of others, or stands over 1.2 Å above one and clearly further from the slab, so an upright one counts. Any other is called flat, and can be tilted, puckered or even three-dimensional. Either may be a saddle. This method missed our own marks against measurements. In r²SCAN+rVV10, dimers' binding on metals had a median error of 47% (0.09 eV; always guessing the measured median gives 34%), too strong in 6 of 14, with the right sign in 10 of 11 changes over 0.1 eV. Lone atoms' binding, nearly all on metals, had a median error of 26% (0.53 eV; always guessing the measured median gives 15%), too strong in 21 of 26, with the right sign in 48 of 62 changes over 0.1 eV. Whether the flat cluster of six is the lower gave the observed wetting in 50 of 59 pairs, and wrongly said 'wets' in 9 and 'does not wet' in 0, while guessing that metals alone are wetted gets 50. No nitride, silica or passivated face was among these. The search can miss a form's lowest cluster, and the slab, its mesh or a sheet's cell can be too small. A search of twice the effort from another seed, on 25 random pairs whose surface mostly stays intact, ended over 0.1 eV lower for 8 of 129 structures and as much higher for 1 (by at most 1.2 eV, or 11% of that one's binding against free atoms). It found 6 forms that the first hadn't, and missed 3. With a denser mesh (and a metal one layer thicker) or a wider sheet, the binding per atom of 12 clusters of four against free atoms moved by at most 0.09 eV (2%). Heaped less flat moved by at most 0.11 eV (10% of its mean size), but for one case whose new search missed the lowest heap, by 2.0 eV."], "members": [{"member": "2 atoms", "note": "A reacted structure lies 0.8 eV lower in r²SCAN+rVV10. Its own record lists doubts.", "r²SCAN+rVV10": 3.33, "PBEsol": 3.07, "HSE06+D3(BJ)": 3.11}, {"member": "3 atoms", "note": "A reacted structure lies 0.9 eV lower in r²SCAN+rVV10. Its own record lists doubts.", "r²SCAN+rVV10": 3.53}, {"member": "4 atoms", "note": "Its flat form's atoms differ in height by 0.9 Å, so that form isn't a level layer. A reacted structure lies 0.8 eV lower in r²SCAN+rVV10. Its own record lists doubts.", "r²SCAN+rVV10": 4.15}, {"member": "5 atoms", "note": "Its flat form's atoms differ in height by 0.9 Å, so that form isn't a level layer. A reacted structure lies 0.6 eV lower in r²SCAN+rVV10. Its own record lists doubts.", "r²SCAN+rVV10": 4.2, "PBEsol": 4.19}, {"member": "6 atoms", "note": "In r²SCAN+rVV10 the lone adatom has sunk into the surface, while 6 of the 6 atoms of the cluster that the energies use lie over 1.5 Å higher. So its bindings against lone adatoms include the cost of bringing those up, and don't say how atoms bind when they meet on top of the surface. Its flat form's atoms differ in height by 1.4 Å, so that form isn't a level layer. Its own record lists doubts.", "r²SCAN+rVV10": 4.27, "PBEsol": 4.24}], "agreement": {"margin": 0.05, "all methods": {"on_each_member's_sign": {"agree": 3, "disagree": 0}, "on_each_pair's_order": {"agree": 2, "disagree": 0, "too_close_to_tell": 1}}, "PBEsol against r²SCAN+rVV10": {"on_each_member's_sign": {"agree": 3, "disagree": 0}, "on_each_pair's_order": {"agree": 2, "disagree": 0, "too_close_to_tell": 1}, "mean_difference": -0.1, "mean_absolute_difference_as_percent_of_the_mean_size": 2.5, "mean_absolute_difference_in_changes_between_members_as_percent_of_their_mean_size": 26.6}}}, {"quantity": "energy per atom over the bulk metal, in eV", "methods_and_checks": ["Slab DFT in our DFT code, on the lowest flat and heaped clusters that a search with learned potentials and DFT found. Each semilocal method relaxed those, and any hybrid's or VASP's values are single points. A positive binding is a gain. One that breaks or much stretches a bond of the slab counts as reacted, and is used only where no other was found, or where most clusters react. A cluster is heaped if an atom sits on top of others, or stands over 1.2 Å above one and clearly further from the slab, so an upright one counts. Any other is called flat, and can be tilted, puckered or even three-dimensional. Either may be a saddle. This method missed our own marks against measurements. In r²SCAN+rVV10, dimers' binding on metals had a median error of 47% (0.09 eV; always guessing the measured median gives 34%), too strong in 6 of 14, with the right sign in 10 of 11 changes over 0.1 eV. Lone atoms' binding, nearly all on metals, had a median error of 26% (0.53 eV; always guessing the measured median gives 15%), too strong in 21 of 26, with the right sign in 48 of 62 changes over 0.1 eV. Whether the flat cluster of six is the lower gave the observed wetting in 50 of 59 pairs, and wrongly said 'wets' in 9 and 'does not wet' in 0, while guessing that metals alone are wetted gets 50. No nitride, silica or passivated face was among these. The search can miss a form's lowest cluster, and the slab, its mesh or a sheet's cell can be too small. A search of twice the effort from another seed, on 25 random pairs whose surface mostly stays intact, ended over 0.1 eV lower for 8 of 129 structures and as much higher for 1 (by at most 1.2 eV, or 11% of that one's binding against free atoms). It found 6 forms that the first hadn't, and missed 3. With a denser mesh (and a metal one layer thicker) or a wider sheet, the binding per atom of 12 clusters of four against free atoms moved by at most 0.09 eV (2%). Heaped less flat moved by at most 0.11 eV (10% of its mean size), but for one case whose new search missed the lowest heap, by 2.0 eV."], "members": [{"member": "2 atoms", "note": "A reacted structure lies 0.8 eV lower in r²SCAN+rVV10. Its own record lists doubts.", "r²SCAN+rVV10": 5.04, "PBEsol": 5.34, "rev-vdW-DF2": 5.0}, {"member": "3 atoms", "note": "A reacted structure lies 0.9 eV lower in r²SCAN+rVV10. Its own record lists doubts.", "r²SCAN+rVV10": 4.42, "rev-vdW-DF2": 4.32}, {"member": "4 atoms", "note": "Its flat form's atoms differ in height by 0.9 Å, so that form isn't a level layer. A reacted structure lies 0.8 eV lower in r²SCAN+rVV10. Its own record lists doubts.", "r²SCAN+rVV10": 3.96, "PBEsol": 4.05, "rev-vdW-DF2": 3.8}, {"member": "5 atoms", "note": "Its flat form's atoms differ in height by 0.9 Å, so that form isn't a level layer. A reacted structure lies 0.6 eV lower in r²SCAN+rVV10. Its own record lists doubts.", "r²SCAN+rVV10": 3.67, "PBEsol": 3.77, "rev-vdW-DF2": 3.57}, {"member": "6 atoms", "note": "Its flat form's atoms differ in height by 1.4 Å, so that form isn't a level layer. Its own record lists doubts.", "r²SCAN+rVV10": 3.46, "PBEsol": 3.59, "rev-vdW-DF2": 3.35}], "agreement": {"margin": 0.04, "all methods": {"on_each_member's_sign": {"agree": 5, "disagree": 0}, "on_each_pair's_order": {"agree": 10, "disagree": 0}}, "rev-vdW-DF2 against r²SCAN+rVV10": {"on_each_member's_sign": {"agree": 5, "disagree": 0}, "on_each_pair's_order": {"agree": 10, "disagree": 0}, "mean_difference": -0.102, "mean_absolute_difference_as_percent_of_the_mean_size": 2.5, "mean_absolute_difference_in_changes_between_members_as_percent_of_their_mean_size": 6.4}, "PBEsol against r²SCAN+rVV10": {"on_each_member's_sign": {"agree": 4, "disagree": 0}, "on_each_pair's_order": {"agree": 6, "disagree": 0}, "mean_difference": 0.155, "mean_absolute_difference_as_percent_of_the_mean_size": 3.8, "mean_absolute_difference_in_changes_between_members_as_percent_of_their_mean_size": 13.1}}}]}